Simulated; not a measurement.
{"formula": "Pd7GaP2", "space_group": "I4/mmm", "property": "orbital make-up of the electronic states", "method": {"name": "r²SCAN, with Löwdin's projections of the states", "program": "our DFT code", "known_error": "In our tests on 61 crystals, our DFT code and VASP agreed within 0.05 eV on a centre and 1 point on a share nine times in ten, but another choice of orbitals often changes a share by 10 to 60% of itself, and typically moves a centre by 0.1 eV, or by 0.3 for an early metal's d and 0.7 for a metal's p."}, "notes": ["Our DFT code projects the states on free atoms' orbitals, made orthogonal by Löwdin's method, and our own script averages over energy, so counts and shares are approximate.", "A shell's centre is the mean energy of the middle 80% of its filled states, over all its element's atoms, and its marks are the means around their 10% and 90% points. Its count includes its share of the bonds, so a formally empty shell has one too.", "Energies are from the Fermi level, and states are counted down to −12 eV, or −17 for Ga 4s, Ga 4p and P 3p. A shell may have gaps between its marks, so its centre is a mean and needn't be a level. Weight in a distant band can pull a mark far out, and the centre too.", "Densities of states are of both spins, and are converged to about 5%, except beside narrow peaks and in dips. Those at the Fermi level are averaged over about 0.1 eV, so beside a steep edge they take in its tail.", "The rest of the states lies in shells that aren't named, such as most elements' outer s, or in no orbital, as between the atoms. Most metals' empty p shells aren't projected on, so their neighbours' counts and shares take in part of that weight."], "structure": {"cell": {"a": 3.929, "c": 19.37}, "sites": [["Pd", "2a", 0, 0, 0], ["Pd", "4d", 0, 0.5, 0.25], ["Pd", "8g", 0, 0.5, 0.1023], ["Ga", "2b", 0, 0, 0.5], ["P", "4e", 0, 0, 0.171]], "relaxed_in": "r²SCAN", "starting_structure": "a guess, made by putting other elements into a known structure and scaling its cell"}, "values": {"filled_shells": {"Pd 4d": {"electrons_per_atom": 9.2, "centre_eV": -3.52, "lower_mark_eV": -5.8, "upper_mark_eV": -1.7}, "Ga 4s": {"electrons_per_atom": 1.2, "centre_eV": -6.75, "lower_mark_eV": -8.5, "upper_mark_eV": -1.2}, "Ga 4p": {"electrons_per_atom": 2.0, "centre_eV": -3.92, "lower_mark_eV": -6.1, "upper_mark_eV": -1.0}, "P 3p": {"electrons_per_atom": 3.5, "centre_eV": -5.47, "lower_mark_eV": -7.2, "upper_mark_eV": -1.1}}, "states_at_the_fermi_level_per_eV_per_atom": 0.37, "mean_states_per_eV_per_atom_in_ranges_from_the_fermi_level": {"−1.5 to 0 eV": 0.48, "−0.3 to 0 eV": 0.33, "0 to 0.3 eV": 0.39, "0 to 1.5 eV": 0.4}, "shares_at_the_fermi_level_percent": {"Pd 4d": 54, "P 3p": 27, "Ga 4p": 4, "Ga 4s": 3, "the rest": 13}, "states_at_the_fermi_level_per_eV_per_atom_of_its_element": {"Pd 4d": 0.28, "Ga 4s": 0.098, "Ga 4p": 0.17, "P 3p": 0.49}}, "ground_state": {"method": "r²SCAN", "program": "our DFT code", "energy_above_hull_meV_per_atom": 29, "magnetic_order": "none"}, "notes_on_the_results": {"notes": ["Within 1.5 eV of the Fermi level the density of states, per eV and atom and averaged over about 0.1 eV, is highest (0.91) at −1.40 eV. Within 1.5 eV of the Fermi level it is lowest (0.28) at −0.75 eV."]}, "run_times": {"this_property": ["Our DFT code, r²SCAN single point with density of states (10 atoms, 9×9×9 k-mesh, 17×17×17 k-mesh for the density of states): 28 s on 16 vCPUs (AMD EPYC)."]}}